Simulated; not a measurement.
{"material": "Pm-3n Cr₃Si(111) on C2/c CaGa₄O₇(100)", "family": "metals on semiconductors and insulators", "design": {"substrate": "CaGa4O7", "film": "Cr3Si", "fit": 1}, "method": "One abrupt interface between two stoichiometric slabs in vacuum, at 0 K, with the film strained to the substrate. Indices are on the axes of each space group's standard setting. Each crystal was relaxed beforehand in r²SCAN+rVV10 in VASP. The learned potential PET-MAD ranked its faces and endings, and with D3 chose the arrangement, and but for magnetic metals and some other magnets set the film's thinning and inner displacements and each slab's far face, which DFT holds as they are. r²SCAN+rVV10 in our DFT code (PAW, 480 eV, dipole correction) relaxed up to 6 Å on each side of the interface, and the same atoms of each slab alone, for up to three pairs of endings. The values are those of the pair with the highest work of separation less the cost of its two cuts, which is the potential's less what the bare slabs gain in DFT. Band edges are those of the unstrained bulk crystals in HSE06, plus any spin–orbit shift from r²SCAN in VASP, lined up by the atoms' potentials in each slab's middle, and followed to the interface along any field there.", "check_against_measurements": {"summary": "The barriers were compared with published measurements on 249 pairs, whatever face was measured and with a pair's two barriers related by its measured gap, and were 0.45 eV off for electrons and 0.53 for holes (root mean square), with the largest misses on wide gaps. Their differences between two substrates under one metal beat predicting none, though for electrons only narrowly without the gaps of over 5 eV, but those between two metals on one substrate didn't: they were 0.44 eV off against 0.38, though 70% of those measured at 0.2 eV or more had the right sign. The works were compared with those of 62 pairs, mostly from liquid drops on ceramics or glass and then raised by 28% (the median by which the solid metals' calculated surface energies exceed their liquids' measured surface tensions), and were 0.76 J/m² too high on average, most of all on nitrides, SiC and diamond, and their differences were worse than predicting none (1.04 against 0.54 J/m²). The dipole is unchecked. Where two metals' barriers were calculated to differ by 0.65 eV or more, the measured difference was typically a third of that, so a ranking of metals is the calculation's, and may not hold in real contacts. The 25 electron barriers that were calculated at 0.6 eV or less, with 1.5 eV or more for holes, were 0.5 eV too low on average. About a fifth of the library was added after this comparison: most of its magnets, ordered alloys and semimetals, every crystal of over 24 atoms, and those with Pr, Nd or a noble gas. Eleven electron barriers with those metals, seven of them Cr's, were then 0.77 eV off, or 0.43 without Cr on BN, which was 2.2 eV too low. Three more were stopped unfinished.", "properties": {"electron barrier": {"bar": "missed, with an error in a change of substrate of 0.63 eV, against a bar of 0.40 and 1.31 for predicting no change", "least_change_taken_as_resolved": "0.65 eV"}, "hole barrier": {"bar": "missed, with an error in a change of substrate of 0.80 eV, against a bar of 0.40 and 1.71 for predicting no change", "least_change_taken_as_resolved": "0.8 eV"}}, "failed": {"a barrier's change between two metals on one substrate": "an error of 0.44 eV, against a bar of 0.40 and 0.38 for predicting no change", "work of separation": "an error in a change of 1.04 J/m², against a bar of 0.45 and 0.54 for predicting no change"}}, "known_limit": "Against measurements of liquid metals on crystals with a gap, this method's works of separation did worse than predicting no change. They are those of ideal, clean faces, and can be many times the measured ones, above all on diamond, SiC and nitrides.", "warnings": ["Nothing tests how far the two crystals would react in time, or whether this interface could be grown. Other faces, endings or oxygen contents can give very different values."], "caution": "Some of these results are doubtful; see the notes after them.", "substrate": {"formula": "CaGa4O7", "space_group": "C2/c", "lattice_lengths_A": [13.099, 9.117, 5.619], "face": "(100)", "cells_in_the_ending": 1, "outer_planes_before_relaxing": "O₂, Ga₂ at 0.4 Å, Ga₂O₄ at 1.0 Å, Ca₂O₂ at 2.4 Å", "on_the_relaxed_bare_face": "each element's outermost atom lies at a depth of 0.0 Å for O, 0.7 Å for Ga and 2.3 Å for Ca", "hse06_gap_eV": 4.48, "r2scan_rvv10_gap_without_spin_orbit_coupling_eV": 3.27, "spin_orbit_coupling_included": true, "bare_ionisation_energy_eV": 8.28, "bare_electron_affinity_eV": 3.8}, "film": {"formula": "Cr3Si", "space_group": "Pm-3n", "lattice_lengths_A": [4.466, 4.466, 4.466], "face": "(111)", "cells_in_the_ending": 1, "outer_planes_before_relaxing": "Cr₃, Si at 0.6 Å, Cr₃ at 1.3 Å, Si at 1.9 Å", "on_the_relaxed_bare_face": "each element's outermost atom lies at a depth of 0.0 Å for Cr and 0.5 Å for Si", "note": "The lattice lengths are the unstrained crystal's, and the bare levels the strained film's.", "bare_work_function_eV": 4.18}, "fit": "3 cells of Cr₃Si(111) on 2 of CaGa₄O₇(100), with [11-2] along [01-1], in 102.5 Å² and 252 atoms; the film is strained by +2.7% and −3.8% in the plane and +0.5% along its normal", "values": {"electron_barrier_eV": 0.74, "hole_barrier_eV": 3.75, "work_of_separation_J_per_m2": 2.75, "shortest_distance_across_A": 1.85, "interface_dipole_eV": -0.36}, "standard_errors": {}, "definitions": {"electron_barrier_eV": "The substrate's conduction edge less the Fermi level.", "hole_barrier_eV": "The Fermi level less the substrate's valence edge.", "work_of_separation_J_per_m2": "The energy to part the interface into two relaxed slabs, with the film still strained.", "shortest_distance_across_A": "The shortest distance between an atom of the substrate and one of the film.", "interface_dipole_eV": "How far joining raises the film's levels against the substrate's, from where a common vacuum level puts them."}, "search": ["the learned potential PET-MAD, with D3's dispersion, relaxed 128 placings of 6 pairs of endings, and has a work of separation of 2.76 J/m² for this one", "CaGa₄O₇ ends, before relaxing and in one cell of its face, in O₂, Ga₂ at 0.4 Å, Ga₂O₄ at 1.0 Å, Ca₂O₂ at 2.4 Å", "Cr₃Si ends, before relaxing and in one cell of its face, in Cr₃, Si at 0.6 Å, Cr₃ at 1.3 Å, Si at 1.9 Å"], "other_endings": ["in the same DFT with CaGa₄O₇ ending in CaO, Ga₂O₄ at 1.5 Å, Ga₂ at 2.0 Å, O₂ at 2.4 Å (the cut goes through a plane of Ca₂O₂, and leaves it partly filled, with CaO), which ranks 0.24 J/m² behind: electron barrier 0.41 eV, hole barrier 4.08 eV, dipole +0.92 eV and work of separation 2.35 J/m², with a bare ionisation energy of 7.33 eV for CaGa₄O₇ and Si–O nearest across (its joined cell's furthest atom, of Ca, moved 2.37 Å; less sure, for charge in r²SCAN's own bands, a rearranged joined cell and the start of a reaction or of mixing)", "in the same DFT with Cr₃Si ending in Si, Cr₃ at 0.6 Å, Si at 1.3 Å, Cr₃ at 1.9 Å, which ranks 0.42 J/m² behind: electron barrier 0.72 eV, hole barrier 3.76 eV, dipole +0.13 eV and work of separation 2.32 J/m², with a bare work function of 4.66 eV for Cr₃Si and Si–O nearest across (its joined cell's furthest atom, of Cr, moved 0.79 Å; less sure, for a field in a slab)"], "bonding": "shortest distance across 1.85 Å (Cr–O, the film's atom first); contacts within 1.17 times their covalent radii and 0.7 Å of both atoms' shortest: Cr–O 7.8 per nm² at 1.85–2.07 Å, Cr–Ga 7.8 per nm² at 2.47–2.90 Å", "structure": {"cell_A": [[5.619, 9.117, 0.0], [-5.619, 9.117, 0.0], [0.0, 0.0, 43.2]], "symbols": "O O Ga Ga Ga Ga O O O O Ca Ca O O O O O O Ga Ga Ga Ga O O O O Ga Ga Ga Ga O O O O Ca Ca O O O O O O Ga Ga Ga Ga O O O O Ga Ga Ga Ga O O O O Ca Ca O O O O O O Ga Ga Ga Ga O O O O Ga Ga Ga Ga O O O O Ca Ca O O O O O O Ga Ga Ga Ga O O O O Ga Ga Ga Ga O O O O Ca Ca O O O O O O Ga Ga Ga Ga O O O O Ga Ga Ga Ga O O O O Ca Ca O O O O O O Ga Ga Ga Ga O O Si Cr Cr Cr Si Cr Cr Cr Si Cr Cr Cr Si Cr Cr Cr Si Cr Cr Cr Si Cr Cr Cr Si Cr Cr Cr Si Cr Cr Cr Si Cr Cr Cr Si Cr Cr Cr Si Cr Cr Cr Si Cr Cr Cr Si Cr Cr Cr Si Cr Cr Cr Si Cr Cr Cr Si Cr Cr Cr Si Cr Cr Cr Si Cr Cr Cr Si Cr Cr Cr Si Cr Cr Cr Si Cr Cr Cr Si Cr Cr Cr Si Cr Cr Cr Si Cr Cr Cr Si Cr Cr Cr Si Cr Cr Cr Si Cr Cr Cr", "substrate_atoms": 144, "positions_from_the_learned_potential_A": [[2.09, 5.29, 6.67], [-0.72, 12.94, 6.67], [0.72, 8.23, 7.36], [-2.09, 10.0, 7.37], [0.45, 5.01, 7.34], [-2.36, 13.22, 7.34], [2.48, 8.51, 7.49], [-0.33, 9.72, 7.49], [-0.23, 15.89, 7.54], [-3.04, 11.46, 7.54], [0.81, 2.08, 9.0], [3.62, 7.04, 9.01], [0.5, 4.29, 9.1], [-2.31, 13.94, 9.1], [-1.01, 11.34, 10.38], [1.8, 6.89, 10.38], [-3.57, 9.74, 10.38], [4.85, 8.5, 10.39], [-1.47, 13.1, 10.48], [1.34, 5.13, 10.48], [-1.85, 9.87, 11.01], [0.96, 8.36, 11.01], [-3.16, 13.1, 11.43], [-0.35, 14.26, 11.43], [-1.88, 9.7, 12.88], [0.93, 8.54, 12.88], [-3.27, 12.89, 13.29], [-0.46, 14.46, 13.29], [-3.53, 9.69, 13.79], [4.89, 8.54, 13.79], [-1.54, 13.08, 13.88], [1.26, 5.16, 13.88], [-4.13, 11.39, 13.88], [-1.32, 15.96, 13.88], [2.53, 6.43, 15.32], [-0.28, 11.8, 15.32], [2.53, 8.78, 15.32], [-0.28, 9.46, 15.32], [0.76, 6.84, 16.76], [-2.05, 11.39, 16.76], [-1.82, 14.28, 16.76], [0.99, 3.96, 16.76], [0.17, 8.54, 16.85], [-2.64, 9.69, 16.85], [-0.09, 14.46, 17.35], [-2.9, 12.89, 17.35], [4.14, 8.54, 17.76], [-4.29, 9.7, 17.76], [-0.24, 14.28, 19.19], [-3.07, 13.22, 19.2], [4.08, 8.35, 19.63], [-4.36, 9.94, 19.63], [-1.85, 14.27, 20.11], [0.91, 4.04, 20.07], [0.12, 8.66, 20.37], [-2.63, 9.77, 20.16], [3.28, 6.87, 20.37], [0.37, 2.33, 20.18], [-1.23, 10.72, 21.72], [1.6, 7.54, 21.77], [-1.43, 13.25, 21.58], [1.21, 4.91, 21.72], [-3.25, 11.15, 22.69], [-0.46, 15.65, 23.6], [0.04, 9.76, 23.66], [2.91, 8.85, 23.21], [1.82, 3.7, 23.02], [-0.88, 13.93, 23.17], [-3.34, 9.85, 24.0], [4.56, 8.29, 23.76], [0.04, 3.64, 23.72], [-2.45, 13.45, 24.09], [2.09, 14.41, 6.67], [-0.72, 3.83, 6.67], [-4.9, 8.23, 7.36], [3.53, 10.0, 7.37], [0.45, 14.13, 7.34], [-2.36, 4.1, 7.34], [-3.14, 8.51, 7.49], [-0.33, 0.6, 7.49], [-0.23, 6.77, 7.54], [2.58, 11.46, 7.54], [0.81, 11.19, 9.0], [-2.0, 7.04, 9.01], [0.5, 13.41, 9.1], [-2.31, 4.82, 9.1], [-1.01, 2.23, 10.38], [-3.82, 6.89, 10.38], [2.04, 9.74, 10.38], [-0.77, 8.5, 10.39], [-1.47, 3.98, 10.48], [1.34, 14.25, 10.48], [3.77, 9.87, 11.01], [-4.66, 8.36, 11.01], [2.46, 13.1, 11.43], [-0.35, 5.14, 11.43], [3.73, 9.7, 12.88], [-4.69, 8.54, 12.88], [2.35, 12.89, 13.29], [-0.46, 5.34, 13.29], [2.08, 9.69, 13.79], [-0.73, 8.54, 13.79], [-1.54, 3.96, 13.88], [1.26, 14.28, 13.88], [1.49, 11.39, 13.88], [-1.32, 6.84, 13.88], [-3.09, 6.43, 15.32], [-0.28, 2.69, 15.32], [-3.09, 8.78, 15.32], [5.34, 9.46, 15.32], [0.76, 15.96, 16.76], [3.57, 11.39, 16.76], [-1.82, 5.16, 16.76], [0.99, 13.08, 16.76], [0.17, 17.66, 16.85], [2.98, 9.69, 16.85], [-0.09, 5.34, 17.35], [2.72, 12.89, 17.35], [-1.48, 8.54, 17.76], [1.33, 9.7, 17.76], [-0.24, 5.21, 19.21], [2.55, 13.14, 19.18], [-1.56, 8.38, 19.62], [1.26, 9.95, 19.62], [-1.94, 5.2, 20.01], [0.91, 13.15, 20.09], [0.13, 17.77, 20.38], [2.95, 9.66, 20.28], [-2.41, 6.92, 20.27], [0.41, 11.42, 20.24], [4.43, 10.83, 21.74], [-4.04, 7.4, 21.87], [-1.54, 4.24, 21.54], [1.35, 14.19, 21.54], [2.63, 11.49, 22.9], [0.18, 6.74, 23.48], [-5.18, 9.29, 23.37], [-2.38, 8.55, 23.01], [2.23, 13.25, 22.85], [-0.62, 5.17, 22.83], [1.91, 10.34, 24.12], [-1.06, 8.09, 24.21], [0.55, 12.9, 23.75], [-2.41, 5.53, 23.65], [-2.53, 8.47, 36.53], [1.22, 13.0, 35.75], [-3.01, 6.12, 35.74], [-0.17, 15.25, 35.77], [-0.65, 5.41, 35.15], [3.0, 13.02, 34.61], [-3.89, 7.61, 34.64], [-1.08, 7.77, 34.65], [1.2, 14.52, 33.85], [-0.66, 3.9, 33.25], [0.72, 6.15, 33.24], [-2.07, 6.14, 33.25], [-2.54, 8.44, 32.66], [1.2, 16.06, 31.97], [-0.21, 13.75, 31.98], [2.63, 13.78, 31.98], [-0.67, 5.4, 31.31], [-2.55, 6.94, 30.68], [-1.15, 15.27, 30.69], [1.67, 6.15, 30.69], [1.22, 14.52, 30.06], [-0.68, 6.95, 29.4], [-2.09, 4.65, 29.4], [0.73, 4.64, 29.39], [-2.55, 8.46, 28.67], [1.2, 12.98, 28.13], [-3.01, 6.18, 28.12], [-0.19, 15.28, 28.18], [-0.71, 5.42, 27.54], [3.14, 12.98, 26.78], [-4.05, 7.8, 26.74], [-1.22, 7.63, 26.7], [1.22, 14.53, 26.32], [-0.3, 4.07, 25.51], [0.35, 6.24, 25.47], [-2.14, 5.68, 25.49], [3.09, 11.51, 36.53], [1.22, 6.92, 35.75], [2.61, 9.16, 35.74], [-0.17, 9.17, 35.77], [4.97, 8.45, 35.15], [3.0, 6.94, 34.61], [1.73, 10.65, 34.64], [4.54, 10.81, 34.65], [1.2, 8.44, 33.85], [-0.66, 16.05, 33.25], [-4.9, 9.19, 33.24], [3.55, 9.17, 33.25], [3.08, 11.48, 32.66], [1.2, 9.98, 31.97], [-0.21, 7.68, 31.98], [2.63, 7.7, 31.98], [4.95, 8.44, 31.31], [3.07, 9.97, 30.69], [-1.16, 9.19, 30.67], [-3.93, 9.19, 30.68], [1.19, 8.45, 30.04], [4.95, 9.99, 29.39], [3.52, 7.69, 29.41], [0.75, 16.8, 29.39], [3.07, 11.48, 28.72], [1.18, 6.9, 28.13], [2.57, 9.21, 28.09], [-0.23, 9.2, 28.08], [4.93, 8.43, 27.55], [3.17, 6.92, 26.79], [1.63, 10.8, 26.72], [4.42, 10.66, 26.78], [1.12, 8.4, 26.26], [-0.56, 15.95, 25.65], [-5.18, 9.27, 25.56], [3.37, 9.01, 25.76], [3.09, 5.43, 36.53], [-4.4, 9.96, 35.75], [-3.01, 12.19, 35.74], [-0.17, 3.09, 35.77], [-0.65, 11.49, 35.15], [-2.62, 9.98, 34.61], [1.73, 4.57, 34.64], [-1.08, 13.85, 34.65], [1.2, 2.36, 33.85], [-0.66, 9.97, 33.25], [0.72, 12.23, 33.24], [-2.07, 12.21, 33.25], [3.08, 5.4, 32.66], [1.2, 3.91, 31.97], [-0.21, 1.6, 31.98], [-2.99, 10.74, 31.98], [-0.67, 11.48, 31.31], [-2.55, 13.01, 30.69], [-1.15, 3.11, 30.68], [1.68, 12.22, 30.69], [1.2, 2.36, 30.05], [-0.67, 13.02, 29.41], [-2.1, 10.72, 29.39], [0.74, 10.73, 29.38], [3.07, 5.41, 28.75], [-4.41, 9.96, 28.09], [-3.04, 12.25, 28.09], [-0.21, 3.11, 28.11], [-0.72, 11.48, 27.54], [-2.48, 9.94, 26.61], [1.61, 4.74, 26.81], [-1.18, 13.74, 26.82], [1.21, 2.35, 26.23], [-0.47, 10.29, 25.45], [0.41, 12.4, 25.51], [-2.11, 12.36, 25.59]], "relaxed_positions_A": [[2.09, 5.29, 6.67], [-0.72, 12.94, 6.67], [0.72, 8.23, 7.36], [-2.09, 10.0, 7.37], [0.45, 5.01, 7.34], [-2.36, 13.22, 7.34], [2.48, 8.51, 7.49], [-0.33, 9.72, 7.49], [-0.23, 15.89, 7.54], [-3.04, 11.46, 7.54], [0.81, 2.08, 9.0], [3.62, 7.04, 9.01], [0.5, 4.29, 9.1], [-2.31, 13.94, 9.1], [-1.01, 11.34, 10.38], [1.8, 6.89, 10.38], [-3.57, 9.74, 10.38], [4.85, 8.5, 10.39], [-1.47, 13.1, 10.48], [1.34, 5.13, 10.48], [-1.85, 9.87, 11.01], [0.96, 8.36, 11.01], [-3.16, 13.1, 11.43], [-0.35, 14.26, 11.43], [-1.88, 9.7, 12.88], [0.93, 8.54, 12.88], [-3.27, 12.89, 13.29], [-0.46, 14.46, 13.29], [-3.53, 9.69, 13.79], [4.89, 8.54, 13.79], [-1.54, 13.08, 13.88], [1.26, 5.16, 13.88], [-4.13, 11.39, 13.88], [-1.32, 15.96, 13.88], [2.53, 6.43, 15.32], [-0.28, 11.8, 15.32], [2.53, 8.78, 15.32], [-0.28, 9.46, 15.32], [0.76, 6.84, 16.76], [-2.05, 11.39, 16.76], [-1.82, 14.28, 16.76], [0.99, 3.96, 16.76], [0.17, 8.54, 16.85], [-2.64, 9.69, 16.85], [-0.09, 14.46, 17.35], [-2.9, 12.89, 17.35], [4.14, 8.54, 17.76], [-4.29, 9.7, 17.76], [-0.24, 14.28, 19.19], [-3.07, 13.22, 19.19], [4.08, 8.39, 19.64], [-4.35, 9.94, 19.64], [-1.86, 14.28, 20.1], [0.91, 4.05, 20.07], [0.14, 8.69, 20.35], [-2.61, 9.8, 20.15], [3.23, 6.89, 20.26], [0.37, 2.33, 20.15], [-1.21, 10.72, 21.76], [1.5, 7.36, 21.67], [-1.41, 13.3, 21.58], [1.31, 4.9, 21.68], [-3.26, 11.12, 22.72], [-0.47, 15.71, 23.63], [0.1, 9.74, 23.71], [2.96, 8.83, 22.61], [1.81, 3.68, 23.0], [-0.94, 13.98, 23.2], [-3.24, 9.86, 24.1], [4.29, 8.3, 23.72], [0.07, 3.69, 23.78], [-2.48, 13.43, 24.12], [2.09, 14.41, 6.67], [-0.72, 3.83, 6.67], [-4.9, 8.23, 7.36], [3.53, 10.0, 7.37], [0.45, 14.13, 7.34], [-2.36, 4.1, 7.34], [-3.14, 8.51, 7.49], [-0.33, 0.6, 7.49], [-0.23, 6.77, 7.54], [2.58, 11.46, 7.54], [0.81, 11.19, 9.0], [-2.0, 7.04, 9.01], [0.5, 13.41, 9.1], [-2.31, 4.82, 9.1], [-1.01, 2.23, 10.38], [-3.82, 6.89, 10.38], [2.04, 9.74, 10.38], [-0.77, 8.5, 10.39], [-1.47, 3.98, 10.48], [1.34, 14.25, 10.48], [3.77, 9.87, 11.01], [-4.66, 8.36, 11.01], [2.46, 13.1, 11.43], [-0.35, 5.14, 11.43], [3.73, 9.7, 12.88], [-4.69, 8.54, 12.88], [2.35, 12.89, 13.29], [-0.46, 5.34, 13.29], [2.08, 9.69, 13.79], [-0.73, 8.54, 13.79], [-1.54, 3.96, 13.88], [1.26, 14.28, 13.88], [1.49, 11.39, 13.88], [-1.32, 6.84, 13.88], [-3.09, 6.43, 15.32], [-0.28, 2.69, 15.32], [-3.09, 8.78, 15.32], [5.34, 9.46, 15.32], [0.76, 15.96, 16.76], [3.57, 11.39, 16.76], [-1.82, 5.16, 16.76], [0.99, 13.08, 16.76], [0.17, 17.66, 16.85], [2.98, 9.69, 16.85], [-0.09, 5.34, 17.35], [2.72, 12.89, 17.35], [-1.48, 8.54, 17.76], [1.33, 9.7, 17.76], [-0.23, 5.23, 19.2], [2.54, 13.19, 19.17], [-1.55, 8.4, 19.63], [1.27, 9.99, 19.61], [-1.93, 5.23, 20.03], [0.91, 13.18, 20.12], [0.13, 17.77, 20.4], [3.04, 9.86, 20.02], [-2.39, 6.95, 20.31], [0.4, 11.45, 20.24], [4.32, 10.88, 21.62], [-4.04, 7.42, 21.96], [-1.45, 4.25, 21.5], [1.4, 14.21, 21.55], [2.6, 11.49, 22.89], [0.18, 6.68, 23.51], [-5.14, 9.2, 23.59], [-2.33, 8.56, 23.04], [2.12, 13.22, 22.93], [-0.7, 5.15, 22.9], [2.09, 10.1, 23.99], [-1.04, 8.07, 24.27], [0.47, 12.93, 23.8], [-2.45, 5.47, 23.71], [-2.52, 8.47, 36.66], [1.23, 13.0, 35.88], [-3.0, 6.12, 35.87], [-0.17, 15.25, 35.9], [-0.64, 5.41, 35.28], [3.01, 13.02, 34.73], [-3.88, 7.61, 34.77], [-1.07, 7.77, 34.78], [1.21, 14.52, 33.97], [-0.65, 3.9, 33.38], [0.72, 6.15, 33.37], [-2.06, 6.14, 33.38], [-2.53, 8.45, 32.78], [1.2, 16.06, 32.1], [-0.2, 13.76, 32.11], [2.63, 13.78, 32.11], [-0.67, 5.41, 31.44], [-2.55, 6.94, 30.78], [-1.14, 15.28, 30.8], [1.67, 6.16, 30.8], [1.21, 14.51, 30.17], [-0.68, 6.95, 29.51], [-2.09, 4.66, 29.52], [0.73, 4.64, 29.51], [-2.53, 8.47, 28.76], [1.2, 12.98, 28.21], [-3.04, 6.2, 28.19], [-0.2, 15.27, 28.25], [-0.71, 5.43, 27.63], [3.13, 12.99, 26.91], [-4.03, 7.79, 26.87], [-1.23, 7.61, 26.77], [1.19, 14.51, 26.36], [-0.29, 4.12, 25.58], [0.38, 6.22, 25.52], [-2.13, 5.63, 25.55], [3.1, 11.51, 36.66], [1.23, 6.93, 35.88], [2.62, 9.16, 35.87], [-0.17, 9.17, 35.9], [4.97, 8.45, 35.28], [3.01, 6.94, 34.73], [1.73, 10.65, 34.77], [4.55, 10.81, 34.78], [1.21, 8.44, 33.97], [-0.65, 16.05, 33.38], [-4.9, 9.19, 33.37], [3.56, 9.18, 33.38], [3.09, 11.49, 32.78], [1.2, 9.99, 32.1], [-0.2, 7.68, 32.11], [2.63, 7.7, 32.11], [4.95, 8.45, 31.44], [3.08, 9.97, 30.8], [-1.15, 9.2, 30.77], [-3.93, 9.2, 30.79], [1.19, 8.45, 30.18], [4.94, 9.99, 29.5], [3.51, 7.7, 29.53], [0.76, 16.79, 29.5], [3.05, 11.49, 28.84], [1.2, 6.92, 28.23], [2.53, 9.23, 28.24], [-0.23, 9.18, 28.16], [4.93, 8.44, 27.67], [3.16, 6.9, 26.9], [1.7, 10.8, 26.78], [4.4, 10.71, 26.9], [1.17, 8.4, 26.34], [-0.45, 16.13, 25.66], [-5.34, 9.18, 25.46], [3.45, 9.1, 25.89], [3.1, 5.43, 36.66], [-4.39, 9.96, 35.88], [-3.0, 12.2, 35.87], [-0.17, 3.09, 35.9], [-0.64, 11.49, 35.28], [-2.61, 9.98, 34.73], [1.73, 4.57, 34.77], [-1.07, 13.85, 34.78], [1.21, 2.36, 33.97], [-0.65, 9.98, 33.38], [0.72, 12.23, 33.37], [-2.06, 12.22, 33.38], [3.09, 5.41, 32.78], [1.2, 3.91, 32.1], [-0.2, 1.6, 32.11], [-2.99, 10.74, 32.11], [-0.67, 11.49, 31.44], [-2.54, 13.01, 30.79], [-1.14, 3.12, 30.79], [1.66, 12.23, 30.8], [1.2, 2.36, 30.16], [-0.69, 13.02, 29.51], [-2.11, 10.73, 29.5], [0.73, 10.72, 29.5], [3.07, 5.42, 28.86], [-4.4, 9.94, 28.16], [-3.05, 12.27, 28.21], [-0.2, 3.12, 28.21], [-0.72, 11.45, 27.62], [-2.49, 9.94, 26.64], [1.66, 4.77, 26.92], [-1.23, 13.71, 26.92], [1.18, 2.33, 26.33], [-0.37, 10.33, 25.47], [0.33, 12.35, 25.55], [-2.14, 12.35, 25.66]], "largest_force_eV_per_A": 0.07}, "notes_on_the_results": {"warnings": ["The slab of CaGa₄O₇ carries a field, by which its levels are put 0.24 eV lower at the interface than in its middle. The values are less sure for that."]}, "run_times": ["structure search with the learned potential PET-MAD and D3 (252 atoms): 1,680 s on 16 vCPUs (AMD EPYC).", "r²SCAN+rVV10 potentials and edges of a bulk crystal in our DFT code (24 atoms): 10 s on 16 vCPUs (AMD EPYC).", "HSE06 band edges of a bulk crystal in our DFT code (24 atoms): 11 s on 60 vCPUs (AMD EPYC).", "r²SCAN+rVV10 relaxation of a slab in our DFT code, 7 runs (108 to 252 atoms): 116 to 2,550 s each on 16 vCPUs (AMD EPYC).", "r²SCAN+rVV10 single point of a slab in our DFT code, 3 runs (252 atoms): 448 to 846 s each on 60 vCPUs (Intel Xeon).", "r²SCAN+rVV10 single point of a slab in our DFT code, 4 runs (108 to 144 atoms): 159 to 199 s each on 16 vCPUs (AMD EPYC)."]}